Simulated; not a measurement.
{"formula": "Fr3PdF5", "space_group": "P4/mbm", "property": "Bader charges", "method": {"name": "r²SCAN, with Bader's analysis of the density", "program": "our DFT code", "known_error": "In our tests on over 100 crystals, our DFT code's and VASP's mean charges of an element differed by 0.01 e in the median, and by about 0.3 e at most, in perchlorates, where our DFT code's match a calculation with all the electrons."}, "notes": ["Sites are numbered by element in the order of the structure's list, and are given only where an element's atoms differ by 0.05 e or more.", "A Bader charge is not an oxidation state: in a salt it's usually smaller, and in an alloy it also counts how the atoms share the space.", "Our own script averages the atoms' charges, and gives any maximum of the density on a bond between two like atoms of a non-metal or metalloid to those atoms.", "The values leave out spin–orbit coupling.", "The remaining notes are on the crystal's structure and ground state.", "Nearly all the compounds of Fr from which the hull is built are copies of like elements' compounds, so a missing competing phase is likelier than usual.", "In our tests on compounds of Rh, Ir, Pd, Pt or Au with oxygen or a halogen, the gap in r²SCAN was typically 30 to 50% narrower than HSE06's, which may itself be too wide.", "With spin–orbit coupling a gap in r²SCAN is usually too narrow, so it needn't be nearer the real one than the gap without."], "structure": {"cell": {"a": 8.075, "c": 6.746}, "sites": [["Fr", "2a", 0, 0, 0], ["Fr", "4h", 0.1779, 0.6779, 0.5], ["Pd", "2d", 0, 0.5, 0], ["F", "2b", 0, 0, 0.5], ["F", "8k", 0.3757, 0.8757, 0.2019]], "relaxed_in": "r²SCAN", "starting_structure": "a guess, made by putting other elements into another crystal's structure, with its cell estimated from like compounds, by learned potentials and a fit to DFT's volumes"}, "values": {"mean_charges_e": {"Fr": 0.93, "Pd": 1.03, "F": -0.76}, "charges_of_unlike_sites_e": {"F1": -0.9, "F2": -0.73}, "mean_basin_volumes_Å3": {"Fr": 38.9, "Pd": 21.5, "F": 16.3}}, "ground_state": {"method": "r²SCAN", "program": "our DFT code", "energy_above_hull_meV_per_atom": 0, "magnetic_order": "none"}, "run_times": {"this_property": ["Our DFT code, r²SCAN single point with Bader charges (18 atoms, 96 k-points): 56 s on 4 vCPUs (Intel Xeon)."]}}